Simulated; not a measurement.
{"material": "P4₂/mnm MoO₂(001) on P4₂/mmc PtS(101)", "family": "metals on semiconductors and insulators", "design": {"substrate": "PtS", "film": "MoO2 P4_2/mnm", "fit": 1}, "method": "One abrupt interface between two stoichiometric slabs in vacuum, at 0 K, with the film strained to the substrate. Indices are on the axes of each space group's standard setting. Each crystal was relaxed beforehand in r²SCAN+rVV10 in VASP. The learned potential PET-MAD ranked its faces and endings, and with D3 chose the arrangement, and but for magnetic metals and some other magnets set the film's thinning and inner displacements and each slab's far face, which DFT holds as they are. r²SCAN+rVV10 in our DFT code (PAW, 480 eV, dipole correction) relaxed up to 6 Å on each side of the interface, and the same atoms of each slab alone, for up to three pairs of endings. The values are those of the pair with the highest work of separation less the cost of its two cuts, which is the potential's less what the bare slabs gain in DFT. Band edges are those of the unstrained bulk crystals in HSE06, plus any spin–orbit shift from r²SCAN in VASP, lined up by the atoms' potentials in each slab's middle, and followed to the interface along any field there.", "check_against_measurements": {"summary": "The barriers were compared with published measurements on 249 pairs, whatever face was measured and with a pair's two barriers related by its measured gap, and were 0.45 eV off for electrons and 0.53 for holes (root mean square), with the largest misses on wide gaps. Their differences between two substrates under one metal beat predicting none, though for electrons only narrowly without the gaps of over 5 eV, but those between two metals on one substrate didn't: they were 0.44 eV off against 0.38, though 70% of those measured at 0.2 eV or more had the right sign. The works were compared with those of 62 pairs, mostly from liquid drops on ceramics or glass and then raised by 28% (the median by which the solid metals' calculated surface energies exceed their liquids' measured surface tensions), and were 0.76 J/m² too high on average, most of all on nitrides, SiC and diamond, and their differences were worse than predicting none (1.04 against 0.54 J/m²). The dipole is unchecked. Where two metals' barriers were calculated to differ by 0.65 eV or more, the measured difference was typically a third of that, so a ranking of metals is the calculation's, and may not hold in real contacts. The 25 electron barriers that were calculated at 0.6 eV or less, with 1.5 eV or more for holes, were 0.5 eV too low on average. About a fifth of the library was added after this comparison: most of its magnets, ordered alloys and semimetals, every crystal of over 24 atoms, and those with Pr, Nd or a noble gas. Eleven electron barriers with those metals, seven of them Cr's, were then 0.77 eV off, or 0.43 without Cr on BN, which was 2.2 eV too low. Three more were stopped unfinished.", "properties": {"electron barrier": {"bar": "missed, with an error in a change of substrate of 0.63 eV, against a bar of 0.40 and 1.31 for predicting no change", "least_change_taken_as_resolved": "0.65 eV"}, "hole barrier": {"bar": "missed, with an error in a change of substrate of 0.80 eV, against a bar of 0.40 and 1.71 for predicting no change", "least_change_taken_as_resolved": "0.8 eV"}}, "failed": {"a barrier's change between two metals on one substrate": "an error of 0.44 eV, against a bar of 0.40 and 0.38 for predicting no change", "work of separation": "an error in a change of 1.04 J/m², against a bar of 0.45 and 0.54 for predicting no change"}}, "known_limit": "Against measurements of liquid metals on crystals with a gap, this method's works of separation did worse than predicting no change. They are those of ideal, clean faces, and can be many times the measured ones, above all on diamond, SiC and nitrides.", "warnings": ["MoO₂ is taken to have no magnetic order, and so has no spin here, whether or not r²SCAN would give it a moment.", "Nothing tests how far the two crystals would react in time, or whether this interface could be grown. Other faces, endings or oxygen contents can give very different values."], "substrate": {"formula": "PtS", "space_group": "P4_2/mmc", "lattice_lengths_A": [3.476, 3.476, 6.121], "face": "(101)", "cells_in_the_ending": 1, "outer_planes_before_relaxing": "S, Pt₂ at 0.8 Å, S at 1.5 Å", "on_the_relaxed_bare_face": "each element's outermost atom lies at a depth of 0.0 Å for S and 0.8 Å for Pt", "hse06_gap_eV": 1.57, "r2scan_rvv10_gap_without_spin_orbit_coupling_eV": 0.8, "spin_orbit_coupling_included": true, "bare_ionisation_energy_eV": 6.04, "bare_electron_affinity_eV": 4.47}, "film": {"formula": "MoO2", "space_group": "P4_2/mnm", "lattice_lengths_A": [4.912, 4.912, 2.706], "face": "(001)", "cells_in_the_ending": 1, "outer_planes_before_relaxing": "MoO₂, MoO₂ at 1.4 Å, MoO₂ at 2.7 Å", "on_the_relaxed_bare_face": "each element's outermost atom lies at a depth of 0.0 Å for O and 0.2 Å for Mo", "note": "The lattice lengths are the unstrained crystal's, and the bare levels the strained film's.", "bare_work_function_eV": 4.4}, "fit": "2 cells of MoO₂(001) on 2 of PtS(101), with [1-10] along [010], in 48.9 Å² and 118 atoms; the film is strained by +1.3% and +0.1% in the plane and −0.1% along its normal", "values": {"electron_barrier_eV": 0.9, "hole_barrier_eV": 0.67, "work_of_separation_J_per_m2": 1.36, "shortest_distance_across_A": 2.53, "interface_dipole_eV": -0.98}, "standard_errors": {}, "definitions": {"electron_barrier_eV": "The substrate's conduction edge less the Fermi level.", "hole_barrier_eV": "The Fermi level less the substrate's valence edge.", "work_of_separation_J_per_m2": "The energy to part the interface into two relaxed slabs, with the film still strained.", "shortest_distance_across_A": "The shortest distance between an atom of the substrate and one of the film.", "interface_dipole_eV": "How far joining raises the film's levels against the substrate's, from where a common vacuum level puts them."}, "search": ["the learned potential PET-MAD, with D3's dispersion, relaxed 32 placings, and has a work of separation of 1.54 J/m² for this one", "PtS ends, before relaxing and in one cell of its face, in S, Pt₂ at 0.8 Å, S at 1.5 Å", "MoO₂ ends, before relaxing and in one cell of its face, in MoO₂, MoO₂ at 1.4 Å, MoO₂ at 2.7 Å"], "other_endings": [], "bonding": "shortest distance across 2.53 Å (Mo–Pt, the film's atom first); contacts within 1.17 times their covalent radii and 0.7 Å of both atoms' shortest: Mo–Pt 6.1 per nm² at 2.53–2.68 Å, Mo–S 4.1 per nm² at 2.54 Å", "structure": {"cell_A": [[6.953, 0.0, 0.0], [0.0, 7.04, 0.0], [0.0, 0.0, 50.4]], "symbols": "S Pt Pt S S Pt Pt S S Pt Pt S S Pt Pt S S Pt Pt S S Pt Pt S S Pt Pt S S Pt Pt S S Pt Pt S S Pt Pt S S Pt Pt S S Pt Pt S S Pt Pt S S Pt Pt S S Pt Pt S S Pt Pt S Mo O O Mo O O Mo O O Mo O O Mo O O Mo O O Mo O O Mo O O Mo O O Mo O O Mo O O Mo O O Mo O O Mo O O Mo O O Mo O O Mo O O Mo O O", "substrate_atoms": 64, "positions_from_the_learned_potential_A": [[6.95, 3.45, 7.69], [1.74, 2.14, 8.48], [0.0, 5.55, 8.5], [0.0, 0.76, 9.15], [0.0, 5.12, 10.7], [1.74, 3.78, 11.42], [0.0, 0.27, 11.42], [0.0, 2.45, 12.18], [0.0, 6.83, 13.69], [1.74, 5.5, 14.44], [0.0, 1.98, 14.44], [0.0, 4.16, 15.2], [0.0, 1.5, 16.71], [1.74, 0.17, 17.46], [0.0, 3.69, 17.46], [0.0, 5.88, 18.22], [0.0, 3.22, 19.73], [1.74, 1.89, 20.49], [0.0, 5.41, 20.49], [0.0, 0.56, 21.24], [0.0, 4.94, 22.75], [1.74, 3.61, 23.51], [0.0, 0.09, 23.51], [0.0, 2.28, 24.27], [6.93, 6.64, 25.77], [1.74, 5.33, 26.52], [6.92, 1.8, 26.52], [0.02, 3.97, 27.27], [6.92, 1.21, 28.75], [1.74, 6.8, 29.18], [6.86, 3.31, 29.7], [0.03, 5.55, 30.17], [3.48, 3.45, 7.69], [5.21, 2.14, 8.48], [3.48, 5.55, 8.5], [3.48, 0.76, 9.15], [3.48, 5.12, 10.7], [5.22, 3.78, 11.42], [3.48, 0.27, 11.42], [3.48, 2.45, 12.18], [3.48, 6.83, 13.69], [5.21, 5.5, 14.44], [3.48, 1.98, 14.44], [3.48, 4.16, 15.2], [3.48, 1.5, 16.71], [5.21, 0.17, 17.46], [3.48, 3.69, 17.46], [3.48, 5.88, 18.22], [3.48, 3.22, 19.73], [5.21, 1.89, 20.49], [3.48, 5.41, 20.49], [3.48, 0.56, 21.24], [3.48, 4.94, 22.75], [5.21, 3.61, 23.51], [3.48, 0.09, 23.51], [3.48, 2.28, 24.27], [3.5, 6.64, 25.77], [5.22, 5.29, 26.54], [3.51, 1.79, 26.52], [3.45, 3.96, 27.26], [3.52, 1.21, 28.75], [5.22, 6.84, 29.41], [3.57, 3.31, 29.69], [3.45, 5.55, 30.17], [5.22, 2.77, 42.47], [5.22, 4.62, 42.7], [5.21, 0.92, 42.71], [5.22, 6.28, 41.35], [3.28, 6.29, 41.31], [0.2, 6.29, 41.31], [5.22, 2.77, 40.03], [5.22, 4.74, 40.03], [5.21, 0.8, 40.03], [5.22, 6.29, 38.8], [3.24, 6.28, 38.63], [0.24, 6.29, 38.63], [5.22, 2.77, 37.23], [5.22, 4.75, 37.23], [5.21, 0.78, 37.23], [5.22, 6.29, 35.81], [3.29, 6.28, 35.94], [0.19, 6.29, 35.94], [5.21, 2.75, 34.67], [5.21, 4.73, 34.59], [5.21, 0.82, 34.58], [5.22, 6.25, 33.32], [3.21, 6.3, 33.25], [0.26, 6.3, 33.25], [5.22, 2.85, 31.6], [5.22, 4.65, 32.11], [5.22, 1.06, 31.9], [1.74, 6.29, 42.47], [1.74, 1.1, 42.7], [1.74, 4.44, 42.71], [1.74, 2.76, 41.35], [6.76, 2.77, 41.31], [3.68, 2.77, 41.31], [1.74, 6.29, 40.03], [1.74, 1.22, 40.03], [1.74, 4.32, 40.03], [1.74, 2.77, 38.8], [6.72, 2.76, 38.63], [3.71, 2.77, 38.63], [1.74, 6.29, 37.23], [1.74, 1.23, 37.23], [1.74, 4.3, 37.23], [1.74, 2.77, 35.79], [6.76, 2.76, 35.93], [3.67, 2.77, 35.94], [1.74, 6.3, 34.7], [1.74, 1.2, 34.62], [1.73, 4.33, 34.61], [1.74, 2.78, 33.21], [6.71, 2.77, 33.3], [3.72, 2.77, 33.3], [1.74, 6.28, 31.84], [1.74, 1.1, 32.01], [1.74, 4.33, 32.09]], "relaxed_positions_A": [[6.95, 3.45, 7.69], [1.74, 2.14, 8.48], [0.0, 5.55, 8.5], [0.0, 0.76, 9.15], [0.0, 5.12, 10.7], [1.74, 3.78, 11.42], [0.0, 0.27, 11.42], [0.0, 2.45, 12.18], [0.0, 6.83, 13.69], [1.74, 5.5, 14.44], [0.0, 1.98, 14.44], [0.0, 4.16, 15.2], [0.0, 1.5, 16.71], [1.74, 0.17, 17.46], [0.0, 3.69, 17.46], [0.0, 5.88, 18.22], [0.0, 3.22, 19.73], [1.74, 1.89, 20.49], [0.0, 5.41, 20.49], [0.0, 0.56, 21.24], [0.0, 4.94, 22.75], [1.74, 3.61, 23.51], [0.0, 0.09, 23.51], [0.0, 2.28, 24.27], [6.94, 6.63, 25.77], [1.74, 5.31, 26.52], [6.94, 1.78, 26.53], [0.01, 3.96, 27.28], [6.93, 1.2, 28.76], [1.74, 6.72, 29.21], [6.85, 3.31, 29.72], [-0.02, 5.54, 30.21], [3.48, 3.45, 7.69], [5.21, 2.14, 8.48], [3.48, 5.55, 8.5], [3.48, 0.76, 9.15], [3.48, 5.12, 10.7], [5.22, 3.78, 11.42], [3.48, 0.27, 11.42], [3.48, 2.45, 12.18], [3.48, 6.83, 13.69], [5.21, 5.5, 14.44], [3.48, 1.98, 14.44], [3.48, 4.16, 15.2], [3.48, 1.5, 16.71], [5.21, 0.17, 17.46], [3.48, 3.69, 17.46], [3.48, 5.88, 18.22], [3.48, 3.22, 19.73], [5.21, 1.89, 20.49], [3.48, 5.41, 20.49], [3.48, 0.56, 21.24], [3.48, 4.94, 22.75], [5.21, 3.61, 23.51], [3.48, 0.09, 23.51], [3.48, 2.28, 24.27], [3.49, 6.63, 25.77], [5.22, 5.28, 26.51], [3.49, 1.78, 26.53], [3.47, 3.96, 27.28], [3.5, 1.2, 28.76], [5.22, 6.83, 29.38], [3.58, 3.31, 29.72], [3.5, 5.54, 30.21], [5.22, 2.81, 42.5], [5.22, 4.67, 42.74], [5.21, 0.97, 42.74], [5.22, 6.33, 41.38], [3.28, 6.33, 41.35], [0.2, 6.34, 41.35], [5.22, 2.81, 40.06], [5.22, 4.79, 40.07], [5.21, 0.84, 40.07], [5.22, 6.33, 38.84], [3.24, 6.33, 38.66], [0.24, 6.34, 38.66], [5.22, 2.82, 37.26], [5.22, 4.8, 37.27], [5.21, 0.83, 37.26], [5.21, 6.34, 35.85], [3.28, 6.34, 35.98], [0.2, 6.35, 35.98], [5.22, 2.8, 34.7], [5.22, 4.78, 34.64], [5.21, 0.85, 34.61], [5.22, 6.29, 33.37], [3.22, 6.34, 33.3], [0.26, 6.34, 33.3], [5.22, 2.88, 31.61], [5.22, 4.69, 32.13], [5.22, 1.11, 31.93], [1.74, 6.33, 42.5], [1.74, 1.15, 42.74], [1.74, 4.49, 42.74], [1.74, 2.81, 41.38], [6.75, 2.81, 41.35], [3.67, 2.82, 41.35], [1.74, 6.33, 40.06], [1.74, 1.27, 40.07], [1.73, 4.36, 40.07], [1.74, 2.82, 38.84], [6.72, 2.81, 38.66], [3.71, 2.82, 38.66], [1.74, 6.34, 37.26], [1.74, 1.28, 37.27], [1.74, 4.35, 37.26], [1.74, 2.81, 35.85], [6.76, 2.8, 35.99], [3.67, 2.81, 35.99], [1.74, 6.35, 34.75], [1.74, 1.25, 34.63], [1.74, 4.37, 34.64], [1.74, 2.84, 33.31], [6.72, 2.81, 33.36], [3.7, 2.81, 33.37], [1.74, 6.32, 31.86], [1.74, 1.1, 32.03], [1.74, 4.45, 32.12]], "largest_force_eV_per_A": 0.062}, "run_times": ["structure search with the learned potential PET-MAD and D3 (118 atoms): 289 s on 16 vCPUs (Intel Xeon).", "r²SCAN+rVV10 potentials and edges of a bulk crystal in our DFT code (4 atoms): 8 s on 16 vCPUs (Intel Xeon).", "HSE06 band edges of a bulk crystal in our DFT code (4 atoms): 8 s on 16 vCPUs (Intel Xeon).", "r²SCAN+rVV10 relaxation of a slab in our DFT code, 3 runs (54 to 118 atoms): 48 to 670 s each on 16 vCPUs (AMD EPYC, Intel Xeon).", "r²SCAN+rVV10 single point of a slab in our DFT code (118 atoms): 182 s on 60 vCPUs (Intel Xeon).", "r²SCAN+rVV10 single point of a slab in our DFT code, 2 runs (54 to 64 atoms): 61 to 124 s each on 16 vCPUs (AMD EPYC, Intel Xeon)."]}